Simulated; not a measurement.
{"property": "how strain changes a point defect's energies", "host": "zinc-blende GaP", "formula": "GaP", "defect": "O on a site of P", "symbol": "O_P", "method": "Plane-wave PAW DFT, in a supercell of 256 sites with one k-point away from Γ, Gaussian smearing of 0.01 eV and no symmetry, at 0 K and without vibrations, dispersion or spin–orbit coupling. Each charge starts from its own lowest site, structure and spin, which a search of many sites, rebonded shapes and random moves had found in r²SCAN and HSE06, without strain and with an older build. HSE06 relaxed the atoms to 0.005 eV/Å without strain, and to 0.01 at each strain of the series. DD-r²SCAN and r²SCAN each moved the atoms again, without strain. Each method has its own lattice and elastic constants, and its cutoff's middle is 510 eV in HSE06, 570 eV in DD-r²SCAN and 570 eV in r²SCAN. DD-r²SCAN is a dielectric-dependent global hybrid on r²SCAN, whose 10.7% of exact exchange is the inverse of r²SCAN's optical permittivity. G₀W₀ gives only the slope of the host's gap, on r²SCAN's orbitals and lattice and among 6×6×6 k-points. Each relaxed cell was searched for lower electronic states, with an open shell's net spin held. A strained one starts from the unstrained structure and magnetic order, so another form may come lower under strain. Dipoles come from the stress less the perfect supercell's, averaged over the defect's own symmetry. Charged formation energies have Kumagai and Oba's correction, with r²SCAN's static permittivity and its slope in the strain. Their dipoles take the band edge's own slope, in place of the program's estimated offset.", "known_error": "Against measurements, and as a share of their mean size, HSE06 missed the volumes of 12 dopants in Si, Ge, GaAs and diamond by 20% on average, the pressure shifts of 16 levels in Si, Ge, GaAs and InP by 19%, and the traceless dipoles of 6 defects in Si and diamond by 26%, with every clear sign right. Most of those levels' shifts are largely the band's own. No other host was checked, and so no oxide or nitride.", "definitions": "Strain and stress are positive in tension. The conventional cell's a lies along x and its b in the plane of x and y, and tensors are listed as xx, yy, zz, yz, xz and xy. The elastic dipole is minus the formation energy's slope in the strain, with the atoms' chemical potentials fixed. The relaxation volume is that energy's slope in the pressure, where 1 Å³ is 6.24 meV/GPa. It's the crystal's change of volume at a fixed number of sites. An atom's listed neighbours are only its nearest, and may leave out bonds that are over about a tenth longer. A charged defect's values depend on where its electrons go, and have the Fermi level tied to the valence band's top unless they name the conduction band. Where a strain splits either edge, dipoles and slopes take its mean, while the series takes the highest valence state and the lowest conduction one. Under biaxial strain the crystal is a film on the named plane with a free face, and under uniaxial stress a bar along the named direction with free sides, both by linear elasticity. Slopes are for the printed orientation under each equivalent plane or direction. The series takes at each sign the one that lowers the energy most, as if the defect could turn. Each charge is oriented and turned by itself, so the difference of two charges' printed slopes needn't be a level's.", "notes": [], "host_crystal": {"space_group": "F-43m", "a_b_c_Å": {"HSE06": [5.465, 5.465, 5.465], "DD-r²SCAN": [5.444, 5.444, 5.444], "r²SCAN": [5.452, 5.452, 5.452]}, "volume_per_atom_Å3": {"HSE06": 20.4, "DD-r²SCAN": 20.17, "r²SCAN": 20.26}, "bulk_modulus_GPa": {"HSE06": 88, "DD-r²SCAN": 91, "r²SCAN": 88}, "elastic_constants_in_HSE06_GPa": {"C11": 142, "C12": 61, "C44": 72}, "band_gap_eV": {"HSE06": 2.27, "DD-r²SCAN": 2.35, "r²SCAN": 1.85}, "gap_under_pressure_meV_per_GPa": {"HSE06": -19.7, "DD-r²SCAN": -18.0, "r²SCAN": -19.1, "G₀W₀": -13.3}, "dipole_to_add_per_unit_charge_for_the_conduction_band_in_HSE06_eV": [-1.7, -1.7, -1.7, 0.0, 0.0, 0.0]}, "states": [{"charge": 1, "net_spin_μB": 0, "structure_in_HSE06": {"point_group_within_0.04_Å": "3m", "in_words": "One O has 3 Ga at 2.02 Å, and lies 0.43 Å from a site of P, which in the perfect crystal has 4 neighbours at a mean 2.37 Å. The host's other largest moves are Ga by 0.44 Å.", "nearest_atoms_Å": ["O 0.00 0.00 0.00", "Ga 1.03 -1.03 -1.39", "Ga -1.39 -1.03 1.03", "Ga 1.03 1.39 1.03", "Ga -1.87 1.87 -1.87"]}, "Bader_charges_and_volumes_in_HSE06": "O -1.32 e and 17.0 Å³; the perfect host's Ga +0.97 e and 14.6 Å³; the perfect host's P -0.97 e and 26.2 Å³", "elastic_dipole_eV": {"HSE06": [-5.4, -5.4, -5.4, -3.3, 3.3, -3.3], "DD-r²SCAN": [-5.8, -5.8, -5.8, -3.2, 3.2, -3.2], "r²SCAN": [-5.5, -5.5, -5.5, -3.0, 3.0, -3.0]}, "relaxation_volume_Å3": {"HSE06": -9.9, "DD-r²SCAN": -10.2, "r²SCAN": -10.1}, "relaxation_volume_with_the_Fermi_level_at_the_conduction_band_Å3": {"HSE06": -13.1, "DD-r²SCAN": -13.1, "r²SCAN": -13.2}, "slopes_of_the_formation_energy": {"meV_per_%_of_biaxial_strain": {"(0 0 1), (0 1 0), (1 0 0)": {"HSE06": 62, "DD-r²SCAN": 66, "r²SCAN": 64}}, "meV_per_%_of_strain_under_uniaxial_stress": {"[1 1 0], [1 0 -1], [0 1 1]": {"HSE06": 64, "DD-r²SCAN": 65, "r²SCAN": 61}, "[1 -1 0], [0 1 -1], [1 0 1]": {"HSE06": -4, "DD-r²SCAN": 0, "r²SCAN": 1}}}}, {"charge": 0, "net_spin_μB": 1, "structure_in_HSE06": {"point_group_within_0.04_Å": "3m", "in_words": "One O has 3 Ga at 1.99 Å, and lies 0.56 Å from a site of P, which in the perfect crystal has 4 neighbours at a mean 2.37 Å. The largest moments, in μB, are 0.35 on Ga.", "nearest_atoms_Å": ["O 0.00 0.00 0.00", "Ga -0.95 -0.95 1.47", "Ga -0.95 1.47 -0.95", "Ga 1.47 -0.95 -0.95", "Ga 1.70 1.70 1.70"]}, "Bader_charges_and_volumes_in_HSE06": "O -1.33 e and 15.6 Å³", "elastic_dipole_eV": {"HSE06": [-7.0, -7.0, -7.0, 3.6, 3.6, 3.6], "DD-r²SCAN": [-7.0, -7.0, -7.0, 3.9, 3.9, 3.9], "r²SCAN": [-6.8, -6.8, -6.8, 3.5, 3.5, 3.5]}, "relaxation_volume_Å3": {"HSE06": -12.7, "DD-r²SCAN": -12.4, "r²SCAN": -12.4}, "slopes_of_the_formation_energy": {"meV_per_%_of_biaxial_strain": {"(0 0 1), (0 1 0), (1 0 0)": {"HSE06": 79, "DD-r²SCAN": 80, "r²SCAN": 78}}, "meV_per_%_of_strain_under_uniaxial_stress": {"[1 1 0], [0 1 1], [1 0 1]": {"HSE06": 2, "DD-r²SCAN": 0, "r²SCAN": 3}, "[1 -1 0], [1 0 -1], [0 1 -1]": {"HSE06": 75, "DD-r²SCAN": 79, "r²SCAN": 74}}}}, {"charge": -1, "net_spin_μB": 0, "structure_in_HSE06": {"point_group_within_0.04_Å": "m", "in_words": "One O has 2 Ga at 1.91 Å and 1 Ga at 2.09 Å, and lies 0.81 Å from a site of P, which in the perfect crystal has 4 neighbours at a mean 2.37 Å. The host's other largest moves are Ga by 0.83 Å and Ga by 0.43 Å.", "nearest_atoms_Å": ["O 0.00 0.00 0.00", "Ga -1.01 -0.75 1.44", "Ga 1.44 -0.75 -1.01", "Ga -0.51 1.97 -0.51", "Ga 1.36 2.25 1.36"]}, "Bader_charges_and_volumes_in_HSE06": "O -1.33 e and 14.9 Å³", "elastic_dipole_eV": {"HSE06": [-11.7, -2.3, -11.7, 4.3, -0.7, 4.3], "DD-r²SCAN": [-12.0, -2.3, -12.0, 4.6, -0.7, 4.6], "r²SCAN": [-11.7, -2.2, -11.7, 4.2, -0.8, 4.2]}, "relaxation_volume_Å3": {"HSE06": -15.7, "DD-r²SCAN": -15.5, "r²SCAN": -15.5}, "relaxation_volume_with_the_Fermi_level_at_the_conduction_band_Å3": {"HSE06": -12.6, "DD-r²SCAN": -12.6, "r²SCAN": -12.5}, "slopes_of_the_formation_energy": {"meV_per_%_of_biaxial_strain": {"(0 0 1), (1 0 0)": {"HSE06": 40, "DD-r²SCAN": 41, "r²SCAN": 39}, "(0 1 0)": {"HSE06": 215, "DD-r²SCAN": 220, "r²SCAN": 215}}, "meV_per_%_of_strain_under_uniaxial_stress": {"[1 1 0], [0 1 1]": {"HSE06": -24, "DD-r²SCAN": -27, "r²SCAN": -23}, "[1 -1 0], [0 1 -1]": {"HSE06": 64, "DD-r²SCAN": 67, "r²SCAN": 62}, "[1 0 -1]": {"HSE06": 98, "DD-r²SCAN": 101, "r²SCAN": 97}, "[1 0 1]": {"HSE06": 112, "DD-r²SCAN": 115, "r²SCAN": 114}}}}], "levels": [{"transition": "(+1/0)", "above_the_valence_band_eV": {"HSE06": 1.39, "DD-r²SCAN": 1.33, "r²SCAN": 1.04}, "growth_of_its_distance_from_the_valence_band_meV_per_GPa": {"HSE06": -17, "DD-r²SCAN": -14, "r²SCAN": -14}, "growth_of_its_distance_from_the_conduction_band_meV_per_GPa": {"HSE06": -2, "DD-r²SCAN": -4, "r²SCAN": -5}}, {"transition": "(0/-1)", "above_the_valence_band_eV": {"HSE06": 1.48, "DD-r²SCAN": 1.5, "r²SCAN": 1.19}, "growth_of_its_distance_from_the_valence_band_meV_per_GPa": {"HSE06": -19, "DD-r²SCAN": -19, "r²SCAN": -20}, "growth_of_its_distance_from_the_conduction_band_meV_per_GPa": {"HSE06": -1, "DD-r²SCAN": 1, "r²SCAN": 1}}], "agreement_of_the_methods": "Each of the defect's volumes and slopes has 3 methods. Of the 18 that aren't close to zero, they agree on every sign, and their range is a median 4% of the largest size. They agree on the order of the charges' volumes.", "series_in_HSE06": {"hydrostatic_pressure": {"volume_change_%": [-1.5, 0.0, 1.5], "pressure_GPa": [1.36, 0.0, -1.27], "band_gap_eV": [2.246, 2.271, 2.295], "charge_+1": {"change_in_formation_energy_meV": [-85, 0, 78], "the_same_at_the_conduction_band_meV": [-111, 0, 101], "mean_distance_from_O_to_its_3_nearest_Ga_Å": [2.01, 2.015, 2.022]}, "charge_0": {"change_in_formation_energy_meV": [-108, 0, 100], "mean_distance_from_O_to_its_3_nearest_Ga_Å": [1.986, 1.993, 2.0]}, "charge_-1": {"change_in_formation_energy_meV": [-135, 0, 123], "mean_distance_from_O_to_its_3_nearest_Ga_Å": [1.962, 1.97, 1.977]}, "(+1/0)_above_the_valence_band_eV": [1.362, 1.385, 1.408], "(0/-1)_above_the_valence_band_eV": [1.452, 1.478, 1.501]}, "biaxial_strain_on_(0 0 1)_unless_another_is_named": {"strain_%": [-2.0, -1.0, 0.0, 1.0, 2.0], "stress_GPa": [-3.21, -1.55, 0.0, 1.46, 2.82], "volume_change_per_unit_strain": 1.14, "band_gap_eV": [2.047, 2.16, 2.271, 2.114, 1.96], "rise_of_the_valence_top_beyond_its_mean_slope_meV": [82, 39, 0, 71, 138], "what_spin–orbit_coupling_would_add_to_that_rise_meV": [-1, -1, 0, -19, -24], "charge_+1": {"change_in_formation_energy_meV": [-70, -30, 0, 126, 236], "the_same_at_the_conduction_band_meV": [-294, -141, 0, -31, -75], "mean_distance_from_O_to_its_3_nearest_Ga_Å": [2.008, 2.012, 2.015, 2.021, 2.026]}, "charge_0": {"change_in_formation_energy_meV": [-200, -89, 0, 71, 128], "mean_distance_from_O_to_its_3_nearest_Ga_Å": [1.984, 1.988, 1.993, 1.999, 2.005]}, "charge_-1": {"plane": ["(0 1 0)", "(0 1 0)", null, "(0 0 1)", "(0 0 1)"], "change_in_formation_energy_meV": [-561, -266, 0, -35, -74], "mean_distance_from_O_to_its_3_nearest_Ga_Å": [1.979, 1.973, 1.97, 1.981, 1.995]}, "(+1/0)_above_the_valence_band_eV": [1.254, 1.326, 1.385, 1.33, 1.277], "(0/-1)_above_the_valence_band_eV": [1.118, 1.301, 1.478, 1.372, 1.276], "notes": ["At -2%, -1% and +2%, the two levels of the charge 0 are in reverse order, so it isn't stable at any Fermi level there."]}, "uniaxial_stress_along_[1 1 0]_unless_another_is_named": {"strain_%": [-1.0, 0.0, 1.0], "stress_GPa": [-1.5, 0.0, 1.44], "volume_change_per_unit_strain": 0.56, "band_gap_eV": [2.176, 2.271, 2.184], "rise_of_the_valence_top_beyond_its_mean_slope_meV": [60, 0, 34], "what_spin–orbit_coupling_would_add_to_that_rise_meV": [-17, 0, -6], "charge_+1": {"direction": ["[1 1 0]", null, "[1 -1 0]"], "change_in_formation_energy_meV": [-5, 0, 25], "the_same_at_the_conduction_band_meV": [-101, 0, -62], "mean_distance_from_O_to_its_3_nearest_Ga_Å": [2.009, 2.015, 2.014]}, "charge_0": {"direction": ["[1 -1 0]", null, "[1 1 0]"], "change_in_formation_energy_meV": [-78, 0, -4], "mean_distance_from_O_to_its_3_nearest_Ga_Å": [1.987, 1.993, 1.992]}, "charge_-1": {"direction": ["[1 0 1]", null, "[1 1 0]"], "change_in_formation_energy_meV": [-180, 0, -63], "mean_distance_from_O_to_its_3_nearest_Ga_Å": [1.979, 1.97, 1.967]}, "(+1/0)_above_the_valence_band_eV": [1.313, 1.385, 1.356], "(0/-1)_above_the_valence_band_eV": [1.376, 1.478, 1.419]}}, "run_times": ["HSE06 relaxation and search for lower states of the perfect supercell, in the DFT code (256 atoms): 81 s on one H100.", "HSE06 relaxation and search for lower states, in the DFT code, 3 runs (256 atoms): 79 to 89 s each on one H200.", "HSE06 relaxations and searches for lower states under strain of the perfect supercell, in the DFT code, 5 runs (256 atoms): 134 to 281 s each on one H200.", "HSE06 relaxations and searches for lower states under strain of the perfect supercell, in the DFT code (256 atoms): 145 s on one H100.", "HSE06 relaxations and searches for lower states under strain, in the DFT code, 3 runs (256 atoms): 576 to 636 s each on one H200.", "DD-r²SCAN relaxation and search for lower states of the perfect supercell, in the DFT code (256 atoms): 99 s on one H200.", "DD-r²SCAN relaxation and search for lower states, in the DFT code, 3 runs (256 atoms): 105 to 113 s each on one H200.", "r²SCAN relaxation and search for lower states of the perfect supercell, in the DFT code (256 atoms): 223 s on 32 vCPUs (AMD EPYC).", "r²SCAN relaxation and search for lower states, in the DFT code, 3 runs (256 atoms): 238 to 422 s each on 32 vCPUs (AMD EPYC)."]}